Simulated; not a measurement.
{"solid": "V", "about": "An element, for the thermochemistry of conductors' atomic layer deposition. It was relaxed from a database's structure, with no shaking. No other forms were searched, so this needn't be the lowest or the usual one.", "method": "Plane-wave PAW DFT, with no Hubbard U or spin–orbit coupling. rev-vdW-DF2 made the structures, and the other functionals are single points on those. Each energy had a search for lower electronic states, and is extrapolated to no smearing. optB88-vdW is close kin to rev-vdW-DF2, so their agreement shows little, and RPBE has no dispersion, which leaves layered and molecular crystals strained or unbound. Every functional's thermal terms come from rev-vdW-DF2's harmonic phonons (by phonopy), at a fixed volume, with no electronic, magnetic or configurational entropy. Melting, sublimation and other changes of phase are ignored.", "in_rev-vdW-DF2": {"space_group": "Im-3m (229)", "volume_in_Å³_an_atom": 13.18, "shortest_distances_in_Å": {"V–V": 2.577}, "structure": {"cell": {"a_Å": 2.577, "b_Å": 2.577, "c_Å": 2.577, "alpha": 109.471, "beta": 109.471, "gamma": 109.471}, "fractional_positions": "V 0.0000 0.0000 0.0000"}, "phonons": {"atoms_in_the_supercell": 65, "highest_in_cm⁻¹_with_no_LO–TO_splitting": 272, "zero_point_energy_in_eV_an_atom": 0.033, "entropy_at_298_K_in_J/K_a_mole_of_formula_units": 31.2}}, "relaxed_in_each_other_functional": {"r²SCAN+rVV10": {"volume_changes_by_percent": -0.1}, "optB88-vdW": {"volume_changes_by_percent": 0.9}, "RPBE": {"volume_changes_by_percent": 4.6}}, "doubts": ["Some of these results are doubtful; see the notes after them."], "notes_on_the_results": {"doubts": ["1.1% of its modes are imaginary, down to 42i cm⁻¹, so either this structure would distort or the supercell or its k-mesh is too small. They count as 50 cm⁻¹, which makes its entropy doubtful."]}, "run_times": ["rev-vdW-DF2 relaxation of a crystal (1 atoms): 7 s on 16 vCPUs (Intel Xeon).", "rev-vdW-DF2 single point, with a search for lower electronic states (1 atoms): 37 s on 16 vCPUs (Intel Xeon).", "r²SCAN+rVV10 single point, with a search for lower electronic states (1 atoms): 9 s on 16 vCPUs (AMD EPYC).", "optB88-vdW single point, with a search for lower electronic states (1 atoms): 7 s on 16 vCPUs (AMD EPYC).", "RPBE single point, with a search for lower electronic states (1 atoms): 9 s on 16 vCPUs (AMD EPYC).", "rev-vdW-DF2 forces for phonopy's finite displacements, in the DFT code (65 atoms): 114 s on 16 vCPUs (AMD EPYC).", "r²SCAN+rVV10 relaxation of a crystal (1 atoms): 6 s on 16 vCPUs (Intel Xeon).", "optB88-vdW relaxation of a crystal (1 atoms): 6 s on 16 vCPUs (AMD EPYC).", "RPBE relaxation of a crystal (1 atoms): 5 s on 16 vCPUs (AMD EPYC)."]}